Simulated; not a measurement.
{"formula": "Rb2EuP2O7", "space_group": "C2/c", "property": "magnetic ground state among collinear orders", "method": {"name": "r²SCAN", "program": "dft", "known_error": "On compounds whose moments are Eu's in our tests, it told rightly whether a magnet has a net moment or is an antiferromagnet in 40 of 65, gave a net moment to 25 of the 51 antiferromagnets, and gave moments to all 6 that have no magnetic order. Its competing phases and elements may have used any of our builds. Put on one zero, their energies agreed within 0.13 meV per atom in nine of ten, but about one magnetic run in fifty ended in another state."}, "notes": ["The moments are spins alone, and a site's is that within a sphere whose radius is about 0.4 of its atom's shortest bond.", "r²SCAN can make the volume of a compound of divalent Eu 5% too small.", "r²SCAN puts europium's filled 4f states too high, so the real gap may be much wider than r²SCAN's."], "caution": "Some of these results are doubtful; see the notes after them.", "structure": {"cell": {"a": 10.293, "b": 5.885, "c": 13.464, "beta": 107.07}, "sites": [["Rb", "8f", 0.1488, 0.2186, 0.6662], ["Eu", "4c", 0.25, 0.25, 0], ["P", "8f", 0.0269, 0.274, 0.3649], ["O", "4e", 0, 0.157, 0.25], ["O", "8f", 0.1009, 0.4973, 0.3642], ["O", "8f", 0.1148, 0.3055, 0.1233], ["O", "8f", 0.1106, 0.0941, 0.436]], "relaxed_in": "r²SCAN", "starting_structure": "a guess, made by putting other elements into another crystal's structure, and relaxing or resizing it with learned potentials"}, "values": {"magnetic_order": "ferromagnetic", "kind_of_order_is_decided_in_this_method": false, "net_moment_μB_per_formula_unit": 7.0, "magnetisation_T": 0.42, "site_moments_μB": {"Eu": 6.76}, "list_of_orders": [{"order": "parallel spins", "energy_meV_per_magnetic_atom": 0}, {"order": "spins opposed in none of the Eu–Eu pairs at 5.88 Å, none at 5.93 Å and half at 7.17 Å", "energy_meV_per_magnetic_atom": 0.0}, {"order": "spins opposed in none of the Eu–Eu pairs at 5.88 Å, none at 5.93 Å and all at 7.17 Å", "energy_meV_per_magnetic_atom": 0.0}, {"order": "spins opposed in none of the Eu–Eu pairs at 5.88 Å, all at 5.93 Å and none at 7.17 Å", "energy_meV_per_magnetic_atom": 0.2}, {"order": "spins opposed in all of the Eu–Eu pairs at 5.88 Å, half at 5.93 Å and half at 7.17 Å", "energy_meV_per_magnetic_atom": 0.2}]}, "ground_state": {"method": "r²SCAN", "program": "dft", "energy_above_hull_meV_per_atom": 0}, "notes_on_the_results": {"notes": ["By their coarse meshes of k-points, the list's energies can be several meV off.", "The lowest orders that were compared lie within 1 meV per magnetic atom of each other, so in this method the crystal would order only below about 10 K, if at all, unless other pairs of spins couple more strongly.", "The magnetic order is undecided, since the lowest states are too close to rank with confidence. One of them has opposed spins and no net moment, and the values are for another.", "This is the lowest state found from ten collinear starts. The list's distances and energies, per Eu, are from rougher runs with fewer k-points, on the structure relaxed from parallel spins. With the full k-points, and relaxed only where that promised a gain, the best other state (spins opposed in none of the pairs at 5.88 Å, none at 5.93 Å and all at 7.17 Å) lies within 0.1 meV per Eu of it. An order that turns over less often, as with two layers up and two down, or unevenly, as with one spin in four, lies closer to parallel spins, at 0.0 meV per Eu with the full k-points, but isn't counted as the best other state. The gap depends on the order: in r²SCAN and on the same k-points, another state, with opposed spins and no net moment, has a gap that is 0.06 eV wider. The list leaves out further states, from +0.2 up."]}}